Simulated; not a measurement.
{"material": "P6₃/mmc BaAgP(10-10) on I4₁/amd ZrSiO₄(110)", "family": "junctions of semiconductors and insulators", "design": {"substrate": "ZrSiO4", "film": "BaAgP", "fit": 1}, "method": "One abrupt interface between two stoichiometric slabs in vacuum, at 0 K, with the film strained to the substrate. Indices are on the axes of each space group's standard setting. Each crystal was relaxed beforehand in r²SCAN+rVV10 in VASP. The learned potential PET-MAD ranked its faces and endings, and with D3 chose the arrangement, and but for magnetic metals and some other magnets set the film's thinning and inner displacements and each slab's far face, which DFT holds as they are. r²SCAN+rVV10 in our DFT code (PAW, 480 eV, dipole correction) relaxed up to 6 Å on each side of the interface, and the same atoms of each slab alone, for up to three pairs of endings. The values are those of the pair with the highest work of separation less the cost of its two cuts, which is the potential's less what the bare slabs gain in DFT. Band edges are those of the unstrained bulk crystals in HSE06, plus any spin–orbit shift from r²SCAN in VASP, lined up by the atoms' potentials in each slab's middle, and followed to the interface along any field there.", "check_against_measurements": {"summary": "The valence offsets were compared with published measurements on 103 pairs, whatever face was measured, and the conduction offsets on 40, many of them derived from measured gaps. They were 0.91 and 0.93 eV off (root mean square). Half of the valence offsets were within 0.38 eV, but 19 missed by over 1 eV, and the worst by 3.9 eV. Sorted afterwards, those with a face that is said to be made neutral by a partly filled plane, or with a warning of a field, did no better than predicting no change, and those with a gap of over 6 eV were about 1.2 eV off. The work and the dipole are unchecked. About a fifth of the library was added after this comparison: most of its magnets, ordered alloys and semimetals, every crystal of over 24 atoms, and those with Pr, Nd or a noble gas.", "properties": {"valence offset": {"bar": "missed, with a mean error in a change of 0.92 eV, against a bar of 0.35 and 1.76 for predicting no change", "least_change_taken_as_resolved": "0.95 eV"}, "conduction offset": {"bar": "missed, with a mean error in a change of 0.70 eV, against a bar of 0.35 and 1.42 for predicting no change", "least_change_taken_as_resolved": "0.95 eV"}}}, "warnings": ["Nothing tests how far the two crystals would react in time, or whether this interface could be grown. Other faces, endings or oxygen contents can give very different values."], "caution": "Some of these results are doubtful; see the notes after them.", "substrate": {"formula": "ZrSiO4", "space_group": "I4_1/amd", "lattice_lengths_A": [6.605, 6.605, 5.99], "face": "(110)", "cells_in_the_ending": 1, "outer_planes_before_relaxing": "O₂, ZrSi at 0.9 Å, O₂ at 1.7 Å, O₂ at 2.3 Å", "on_the_relaxed_bare_face": "each element's outermost atom lies at a depth of 0.0 Å for O, 0.8 Å for Si and 1.0 Å for Zr", "hse06_gap_eV": 6.49, "r2scan_rvv10_gap_without_spin_orbit_coupling_eV": 5.27, "spin_orbit_coupling_included": true, "bare_ionisation_energy_eV": 9.27, "bare_electron_affinity_eV": 2.78}, "film": {"formula": "BaAgP", "space_group": "P6_3/mmc", "lattice_lengths_A": [4.484, 4.484, 8.865], "face": "(10-10)", "cells_in_the_ending": 1, "outer_planes_before_relaxing": "Ag, P at 1.3 Å, Ba₂ at 2.6 Å", "on_the_relaxed_bare_face": "each element's outermost atom lies at a depth of 0.0 Å for Ag, 0.8 Å for P and 2.2 Å for Ba", "note": "The lattice lengths are the unstrained crystal's, and the bare levels the strained film's.", "hse06_gap_eV": 0.73, "r2scan_rvv10_gap_without_spin_orbit_coupling_eV": 0.39, "spin_orbit_coupling_included": true, "bare_ionisation_energy_eV": 3.75, "bare_electron_affinity_eV": 3.01}, "fit": "2 cells of BaAgP(10-10) on 3 of ZrSiO₄(110), with [1-210] along [1-10], in 83.9 Å² and 216 atoms; the film is strained by +4.2% and +1.4% in the plane and −1.4% along its normal", "values": {"valence_offset_eV": 5.02, "conduction_offset_eV": -0.73, "work_of_separation_J_per_m2": 0.49, "shortest_distance_across_A": 2.27, "interface_dipole_eV": -0.49, "alignment": "straddling (type I), with the lower conduction edge in BaAgP and the higher valence edge in BaAgP"}, "standard_errors": {}, "definitions": {"valence_offset_eV": "The film's valence edge less the substrate's.", "conduction_offset_eV": "The film's conduction edge less the substrate's.", "work_of_separation_J_per_m2": "The energy to part the interface into two relaxed slabs, with the film still strained.", "shortest_distance_across_A": "The shortest distance between an atom of the substrate and one of the film.", "interface_dipole_eV": "How far joining raises the film's levels against the substrate's, from where a common vacuum level puts them."}, "search": ["the learned potential PET-MAD, with D3's dispersion, relaxed 32 placings, and has a work of separation of 0.68 J/m² for this one", "ZrSiO₄ ends, before relaxing and in one cell of its face, in O₂, ZrSi at 0.9 Å, O₂ at 1.7 Å, O₂ at 2.3 Å", "BaAgP ends, before relaxing and in one cell of its face, in Ag, P at 1.3 Å, Ba₂ at 2.6 Å"], "other_endings": [], "bonding": "shortest distance across 2.27 Å (Ag–O, the film's atom first); contacts within 1.17 times their covalent radii and 0.7 Å of both atoms' shortest: Ag–O 2.4 per nm² at 2.27–2.32 Å, Ba–O 4.8 per nm² at 2.67–3.11 Å, P–Zr 2.4 per nm² at 2.77–2.80 Å, Ag–Zr 1.2 per nm² at 3.45 Å", "structure": {"cell_A": [[-7.864, 5.042, 0.0], [-0.918, -10.084, 0.0], [0.0, 0.0, 56.0]], "symbols": "O O Zr Si O O O O Zr Si O O O O Zr Si O O O O Zr Si O O O O Zr Si O O O O Zr Si O O O O Zr Si O O O O Zr Si O O O O Zr Si O O O O Zr Si O O O O Zr Si O O O O Zr Si O O O O Zr Si O O O O Zr Si O O O O Zr Si O O O O Zr Si O O O O Zr Si O O O O Zr Si O O O O Zr Si O O O O Zr Si O O O O Zr Si O O O O Zr Si O O O O Zr Si O O O O Zr Si O O Ag P Ba Ba Ag P Ag P Ba Ba Ag P Ag P Ba Ba Ag P Ag P Ba Ba Ag P Ag P Ba Ba Ag P Ag P Ba Ba P Ag Ag P Ba Ba Ag P Ag P Ba Ba Ag P Ag P Ba Ba Ag P Ag P Ba Ba Ag P Ag P Ba Ba Ag P Ag P Ba Ba P Ag", "substrate_atoms": 144, "positions_from_the_learned_potential_A": [[-6.9, 1.09, 6.7], [-4.18, -1.1, 6.68], [-2.78, -0.0, 7.73], [-4.39, -2.52, 7.48], [-8.06, 2.24, 8.43], [-3.05, -2.23, 8.44], [-1.91, -4.62, 9.13], [-1.33, -0.41, 9.14], [-1.62, -2.52, 9.96], [-5.55, 0.0, 9.98], [-3.37, -3.68, 10.84], [-7.72, 3.68, 10.84], [-2.63, -1.37, 11.44], [-0.6, -3.68, 11.44], [-4.39, -2.52, 12.3], [-2.77, -0.0, 12.3], [-4.08, -0.44, 13.17], [-7.02, 0.44, 13.17], [-0.31, -2.08, 13.78], [-2.92, -2.96, 13.78], [-5.55, -0.0, 14.64], [-1.62, -2.52, 14.64], [-1.76, -1.15, 15.5], [-1.47, -3.89, 15.5], [-6.56, 1.15, 16.11], [-4.54, -1.15, 16.11], [-0.46, -5.04, 16.97], [-4.39, -2.52, 16.97], [-8.01, 2.08, 17.84], [-3.09, -2.08, 17.84], [-1.93, -4.6, 18.45], [-1.3, -0.44, 18.45], [-1.62, -2.52, 19.31], [-5.55, -0.0, 19.31], [-3.37, -3.69, 20.21], [-7.7, 3.69, 20.19], [-2.66, -1.36, 20.85], [-0.6, -3.68, 20.8], [-4.39, -2.52, 21.67], [-2.87, 0.01, 21.67], [-4.17, -0.42, 22.55], [-6.99, 0.45, 22.49], [-0.35, -1.98, 22.95], [-3.01, -2.78, 23.32], [-3.16, -4.99, 23.98], [-1.54, -2.45, 23.99], [-1.33, -1.13, 24.99], [-1.27, -3.95, 24.43], [-2.27, -8.99, 6.7], [-6.5, 3.94, 6.68], [-6.01, -5.04, 7.73], [-6.71, 2.52, 7.48], [-3.43, -7.85, 8.43], [-5.36, 2.82, 8.44], [-4.23, 0.42, 9.13], [-4.56, -5.46, 9.14], [-4.85, -7.56, 9.96], [-0.0, 0.0, 9.98], [-5.68, 1.36, 10.84], [-3.09, -6.41, 10.84], [-5.87, -6.41, 11.44], [-2.91, 1.36, 11.44], [-6.71, 2.52, 12.3], [-6.01, -5.04, 12.3], [-7.31, -5.48, 13.17], [-1.47, 0.44, 13.17], [-3.55, -7.12, 13.78], [-5.24, 2.08, 13.78], [-7.86, 5.04, 14.64], [-3.93, 2.52, 14.64], [-5.0, -6.2, 15.5], [-3.79, 1.15, 15.5], [-1.93, -8.93, 16.11], [-6.85, 3.89, 16.11], [-2.77, -0.0, 16.97], [-6.71, 2.52, 16.97], [-3.38, -8.0, 17.84], [-5.4, 2.96, 17.84], [-4.24, 0.44, 18.45], [-4.54, -5.48, 18.45], [-3.93, 2.52, 19.31], [-7.86, 5.04, 19.31], [-5.68, 1.36, 20.18], [-3.1, -6.41, 20.18], [-5.81, -6.43, 20.83], [-2.97, 1.38, 20.83], [-6.66, 2.5, 21.62], [-5.92, -5.05, 21.67], [-7.2, -5.51, 22.58], [-1.59, 0.47, 22.58], [-3.49, -7.14, 23.26], [-5.3, 2.1, 23.28], [-5.63, -0.06, 24.0], [-3.93, 2.52, 24.13], [-4.91, -6.16, 24.94], [-3.85, 1.11, 24.95], [-4.59, -3.95, 6.7], [-1.87, -6.15, 6.68], [-0.46, -5.04, 7.73], [-2.08, -7.56, 7.48], [-5.74, -2.81, 8.43], [-0.73, -7.27, 8.44], [-7.46, -4.62, 9.13], [-6.88, -0.41, 9.14], [-7.17, -2.52, 9.96], [-3.23, -5.04, 9.98], [-1.05, -8.72, 10.84], [-5.41, -1.36, 10.84], [-8.18, -1.37, 11.44], [-6.15, -3.68, 11.44], [-2.08, -7.56, 12.3], [-8.32, -0.0, 12.3], [-1.76, -5.48, 13.17], [-4.7, -4.6, 13.17], [-5.86, -2.08, 13.78], [-8.47, -2.96, 13.78], [-3.23, -5.04, 14.64], [-7.16, -2.52, 14.64], [-7.31, -1.15, 15.5], [-7.02, -3.89, 15.5], [-4.24, -3.89, 16.11], [-2.22, -6.2, 16.11], [-6.01, -5.04, 16.97], [-2.08, -7.56, 16.97], [-5.7, -2.96, 17.84], [-0.77, -7.12, 17.84], [-7.48, -4.6, 18.45], [-6.85, -0.44, 18.45], [-7.16, -2.52, 19.31], [-3.23, -5.04, 19.31], [-1.08, -8.73, 20.19], [-5.41, -1.35, 20.21], [-8.18, -1.37, 20.8], [-6.13, -3.68, 20.84], [-2.12, -7.54, 21.62], [-8.32, -0.0, 21.66], [-1.8, -5.5, 22.47], [-4.62, -4.61, 22.55], [-5.78, -2.26, 23.32], [-8.45, -3.05, 22.97], [-0.0, -0.0, 23.73], [-7.25, -2.59, 24.01], [-7.5, -1.11, 24.5], [-7.44, -3.92, 24.99], [-8.65, -4.96, 49.32], [-2.75, -8.75, 48.44], [-3.48, -5.57, 47.09], [-1.09, -1.82, 47.08], [-6.68, -6.21, 45.89], [-8.19, 0.09, 45.9], [-2.28, -3.69, 44.57], [-8.64, -4.95, 44.63], [-5.47, -4.32, 43.32], [-3.04, -0.54, 43.31], [-8.64, -4.95, 42.04], [-2.29, -3.7, 42.03], [-4.25, -2.43, 40.76], [-2.75, -8.74, 40.77], [-3.5, -5.58, 39.49], [-1.07, -1.8, 39.49], [-6.68, -6.21, 38.21], [-8.18, 0.09, 38.2], [-2.29, -3.69, 36.93], [-8.64, -4.96, 36.95], [-5.47, -4.32, 35.66], [-3.04, -0.54, 35.66], [-8.64, -4.95, 34.38], [-2.29, -3.7, 34.37], [-4.25, -2.43, 33.1], [-2.75, -8.74, 33.12], [-3.5, -5.58, 31.83], [-1.07, -1.8, 31.83], [-6.62, -6.11, 30.52], [-8.1, -0.01, 30.59], [-3.26, -3.47, 28.9], [-8.68, -4.94, 29.25], [-5.92, -5.14, 27.1], [-2.88, 0.18, 27.18], [-2.87, -4.35, 26.72], [-4.44, -2.44, 26.33], [-4.71, -7.48, 49.32], [-6.68, -6.22, 48.44], [-7.42, -3.05, 47.09], [-5.02, 0.71, 47.08], [-2.75, -8.73, 45.89], [-4.25, -2.43, 45.9], [-6.22, -1.17, 44.57], [-4.71, -7.48, 44.63], [-1.53, -6.84, 43.32], [-6.97, 1.98, 43.31], [-4.71, -7.47, 42.04], [-6.22, -1.17, 42.03], [-8.19, 0.09, 40.76], [-6.68, -6.22, 40.77], [-7.43, -3.06, 39.49], [-5.01, 0.72, 39.49], [-2.75, -8.73, 38.21], [-4.25, -2.43, 38.2], [-6.22, -1.17, 36.93], [-4.71, -7.48, 36.95], [-1.53, -6.84, 35.66], [-6.97, 1.98, 35.66], [-4.71, -7.47, 34.38], [-6.22, -1.17, 34.37], [-8.19, 0.09, 33.1], [-6.68, -6.22, 33.12], [-7.43, -3.06, 31.83], [-5.01, 0.72, 31.83], [-1.92, 1.22, 30.53], [-4.26, -2.3, 30.68], [-5.97, -1.19, 29.25], [-4.76, -7.47, 29.29], [-1.57, -6.82, 28.37], [-7.19, 1.98, 28.4], [-5.92, -0.52, 26.84], [-8.27, 0.11, 26.25]], "relaxed_positions_A": [[-6.9, 1.09, 6.7], [-4.18, -1.1, 6.68], [-2.78, -0.0, 7.73], [-4.39, -2.52, 7.48], [-8.06, 2.24, 8.43], [-3.05, -2.23, 8.44], [-1.91, -4.62, 9.13], [-1.33, -0.41, 9.14], [-1.62, -2.52, 9.96], [-5.55, 0.0, 9.98], [-3.37, -3.68, 10.84], [-7.72, 3.68, 10.84], [-2.63, -1.37, 11.44], [-0.6, -3.68, 11.44], [-4.39, -2.52, 12.3], [-2.77, 0.0, 12.3], [-4.08, -0.44, 13.17], [-7.02, 0.44, 13.17], [-0.31, -2.08, 13.78], [-2.92, -2.96, 13.78], [-5.55, 0.0, 14.64], [-1.62, -2.52, 14.64], [-1.76, -1.15, 15.5], [-1.47, -3.89, 15.5], [-6.56, 1.15, 16.11], [-4.54, -1.15, 16.11], [-0.46, -5.04, 16.97], [-4.39, -2.52, 16.97], [-8.01, 2.08, 17.84], [-3.09, -2.08, 17.84], [-1.93, -4.6, 18.45], [-1.3, -0.44, 18.45], [-1.62, -2.52, 19.31], [-5.55, 0.0, 19.31], [-3.37, -3.68, 20.19], [-7.7, 3.68, 20.17], [-2.66, -1.35, 20.8], [-0.61, -3.68, 20.78], [-4.4, -2.51, 21.68], [-2.86, 0.01, 21.66], [-4.16, -0.43, 22.52], [-6.98, 0.47, 22.46], [-0.34, -1.97, 22.93], [-3.01, -2.77, 23.26], [-3.17, -5.0, 23.97], [-1.54, -2.46, 23.96], [-1.35, -1.14, 24.95], [-1.26, -3.97, 24.35], [-2.27, -8.99, 6.7], [-6.5, 3.94, 6.68], [-6.01, -5.04, 7.73], [-6.71, 2.52, 7.48], [-3.43, -7.85, 8.43], [-5.36, 2.82, 8.44], [-4.23, 0.42, 9.13], [-4.56, -5.46, 9.14], [-4.85, -7.56, 9.96], [-0.0, 0.0, 9.98], [-5.68, 1.36, 10.84], [-3.09, -6.41, 10.84], [-5.87, -6.41, 11.44], [-2.91, 1.36, 11.44], [-6.71, 2.52, 12.3], [-6.01, -5.04, 12.3], [-7.31, -5.48, 13.17], [-1.47, 0.44, 13.17], [-3.55, -7.12, 13.78], [-5.24, 2.08, 13.78], [-7.86, 5.04, 14.64], [-3.93, 2.52, 14.64], [-5.0, -6.2, 15.5], [-3.79, 1.15, 15.5], [-1.93, -8.93, 16.11], [-6.85, 3.89, 16.11], [-2.77, 0.0, 16.97], [-6.71, 2.52, 16.97], [-3.38, -8.0, 17.84], [-5.4, 2.96, 17.84], [-4.24, 0.44, 18.45], [-4.54, -5.48, 18.45], [-3.93, 2.52, 19.31], [-7.86, 5.04, 19.31], [-5.69, 1.38, 20.15], [-3.09, -6.42, 20.15], [-5.81, -6.43, 20.81], [-2.97, 1.38, 20.81], [-6.66, 2.5, 21.64], [-5.93, -5.05, 21.66], [-7.22, -5.51, 22.53], [-1.57, 0.47, 22.53], [-3.49, -7.16, 23.25], [-5.3, 2.12, 23.28], [-5.62, -0.04, 24.02], [-3.92, 2.51, 24.13], [-4.89, -6.15, 24.92], [-3.85, 1.1, 24.93], [-4.59, -3.95, 6.7], [-1.87, -6.15, 6.68], [-0.46, -5.04, 7.73], [-2.08, -7.56, 7.48], [-5.74, -2.81, 8.43], [-0.73, -7.27, 8.44], [-7.46, -4.62, 9.13], [-6.88, -0.41, 9.14], [-7.17, -2.52, 9.96], [-3.23, -5.04, 9.98], [-1.05, -8.72, 10.84], [-5.41, -1.36, 10.84], [-8.18, -1.37, 11.44], [-6.15, -3.68, 11.44], [-2.08, -7.56, 12.3], [-8.32, 0.0, 12.3], [-1.76, -5.48, 13.17], [-4.7, -4.6, 13.17], [-5.86, -2.08, 13.78], [-8.47, -2.96, 13.78], [-3.23, -5.04, 14.64], [-7.16, -2.52, 14.64], [-7.31, -1.15, 15.5], [-7.02, -3.89, 15.5], [-4.24, -3.89, 16.11], [-2.22, -6.2, 16.11], [-6.01, -5.04, 16.97], [-2.08, -7.56, 16.97], [-5.7, -2.96, 17.84], [-0.77, -7.12, 17.84], [-7.48, -4.6, 18.45], [-6.85, -0.44, 18.45], [-7.16, -2.52, 19.31], [-3.23, -5.04, 19.31], [-1.08, -8.72, 20.17], [-5.41, -1.36, 20.18], [-8.16, -1.36, 20.78], [-6.13, -3.69, 20.8], [-2.12, -7.55, 21.63], [-8.32, -0.0, 21.66], [-1.81, -5.53, 22.43], [-4.63, -4.61, 22.51], [-5.78, -2.27, 23.27], [-8.45, -3.06, 22.96], [-0.01, -0.0, 23.76], [-7.24, -2.59, 23.98], [-7.5, -1.1, 24.47], [-7.41, -3.93, 24.95], [-8.64, -4.91, 49.28], [-2.74, -8.7, 48.4], [-3.47, -5.53, 47.06], [-1.08, -1.77, 47.05], [-6.67, -6.17, 45.85], [-8.18, 0.13, 45.86], [-2.27, -3.65, 44.53], [-8.63, -4.91, 44.6], [-5.45, -4.28, 43.28], [-3.03, -0.5, 43.28], [-8.63, -4.91, 42.01], [-2.28, -3.65, 41.99], [-4.24, -2.39, 40.72], [-2.74, -8.7, 40.74], [-3.49, -5.54, 39.45], [-1.06, -1.76, 39.45], [-6.67, -6.17, 38.18], [-8.17, 0.13, 38.16], [-2.28, -3.65, 36.9], [-8.63, -4.91, 36.91], [-5.45, -4.28, 35.62], [-3.03, -0.5, 35.62], [-8.63, -4.91, 34.35], [-2.28, -3.65, 34.33], [-4.24, -2.39, 33.07], [-2.74, -8.7, 33.08], [-3.49, -5.54, 31.79], [-1.06, -1.76, 31.79], [-6.63, -6.08, 30.51], [-8.1, 0.02, 30.54], [-3.28, -3.44, 28.84], [-8.68, -4.9, 29.19], [-5.91, -5.13, 27.17], [-2.88, 0.17, 27.31], [-2.87, -4.32, 26.65], [-4.44, -2.41, 26.23], [-4.7, -7.43, 49.28], [-6.67, -6.18, 48.4], [-7.41, -3.0, 47.06], [-5.01, 0.75, 47.05], [-2.74, -8.69, 45.85], [-4.24, -2.39, 45.86], [-6.21, -1.13, 44.53], [-4.7, -7.43, 44.6], [-1.52, -6.8, 43.28], [-6.96, 2.02, 43.28], [-4.7, -7.43, 42.01], [-6.21, -1.13, 41.99], [-8.17, 0.13, 40.72], [-6.67, -6.17, 40.74], [-7.42, -3.02, 39.45], [-4.99, 0.76, 39.45], [-2.74, -8.69, 38.18], [-4.24, -2.39, 38.16], [-6.21, -1.13, 36.9], [-4.7, -7.44, 36.91], [-1.52, -6.8, 35.62], [-6.96, 2.02, 35.62], [-4.7, -7.43, 34.35], [-6.21, -1.13, 34.33], [-8.17, 0.13, 33.07], [-6.67, -6.17, 33.08], [-7.42, -3.02, 31.79], [-4.99, 0.76, 31.79], [-1.9, 1.28, 30.52], [-4.21, -2.21, 30.61], [-5.97, -1.15, 29.21], [-4.75, -7.43, 29.25], [-1.58, -6.8, 28.36], [-7.19, 2.03, 28.39], [-5.91, -0.48, 26.78], [-8.27, 0.15, 26.25]], "largest_force_eV_per_A": 0.059}, "notes_on_the_results": {"warnings": ["The joined cell has rearranged, moving an atom of Ba in BaAgP by 1.3 Å, and another search could end elsewhere."]}, "run_times": ["structure search with the learned potential PET-MAD and D3 (216 atoms): 755 s on 16 vCPUs (AMD EPYC).", "r²SCAN+rVV10 potentials and edges of a bulk crystal in our DFT code, 2 runs (6 to 12 atoms): 5 to 8 s each on 16 vCPUs (AMD EPYC).", "HSE06 band edges of a bulk crystal in our DFT code, 2 runs (6 to 12 atoms): 8 to 9 s each on 16 vCPUs (AMD EPYC).", "r²SCAN+rVV10 relaxation of a slab in our DFT code, 3 runs (72 to 216 atoms): 100 to 1,447 s each on 16 vCPUs (Intel Xeon).", "r²SCAN+rVV10 single point of a slab in our DFT code (216 atoms): 299 s on 60 vCPUs (Intel Xeon).", "r²SCAN+rVV10 single point of a slab in our DFT code, 2 runs (72 to 144 atoms): 124 to 147 s each on 16 vCPUs (Intel Xeon)."]}